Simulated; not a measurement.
{"formula": "Hf6Sn2Si", "space_group": "P-62m", "property": "plasma frequency and Fermi velocity", "method": {"name": "r²SCAN", "program": "The DFT code and BoltzTraP2 26.3.1", "known_error": "In our tests on 28 metals, its plasma frequencies missed the measured ones by 13% in the median and were mostly too high, most of all in the magnets Fe and FeSn, at 1.7 and 2.6 times the measured."}, "notes": ["BoltzTraP2 interpolated the bands from 108 irreducible k-points. The sums over the Fermi surface are at 300 K, without spin–orbit coupling. The plasma frequency is Drude's, unscreened. All electrons are taken to have one mean free path λ, which isn't calculated. Correlations that make electrons heavier are left out."], "values": {"plasma_frequency_eV": 2.9, "rms_fermi_velocity_1e5_m_per_s": 4.5, "resistivity_times_mean_free_path_1e-16_ohm_m2": 26.3, "lowest_plasma_frequency_eV": 1.81, "highest_plasma_frequency_eV": 4.33, "resistivity_times_mean_free_path_along_best_axis_1e-16_ohm_m2": 11.6, "resistivity_times_mean_free_path_along_worst_axis_1e-16_ohm_m2": 71.5}, "structure": {"cell": {"a": 7.559, "c": 3.808}, "sites": [["Hf", "3f", 0.2434, 0, 0], ["Hf", "3g", 0.6095, 0, 0.5], ["Sn", "2c", "1/3", "2/3", 0], ["Si", "1b", 0, 0, 0.5]], "relaxed_in": "r²SCAN", "starting_structure": "a guess, made by putting other elements into another crystal's structure, and relaxing or resizing it with learned potentials"}, "ground_state": {"method": "r²SCAN", "program": "dft", "energy_above_hull_meV_per_atom": 0, "magnetic_order": "none"}, "notes_on_the_results": {"notes": ["The plasma frequency is 1.81 eV in the ab plane and 4.33 along c, with a root mean square of 2.90. On their own k-mesh, these sums have 0.33 states per eV and atom at the Fermi level.", "The resistivity times λ is 71.5 × 10⁻¹⁶ Ω m² in the ab plane and 11.6 along c, with a harmonic mean of 26.3."]}, "run_times": {"this_property": ["r²SCAN single point with band energies, 2 runs (9 atoms, 270 k-points): 30 s (bands at 49 k-points) and 43 s (bands at 108 k-points) on 4 vCPUs (AMD EPYC).", "r²SCAN single point with band energies (9 atoms, 270 k-points, bands at 320 k-points): 29 s on 16 vCPUs (AMD EPYC).", "BoltzTraP2, band interpolation and Boltzmann transport, 2 runs (9 atoms, 5 bands): 2 s (49 irreducible k-points) and 2 s (108 irreducible k-points) on 4 vCPUs (Intel Xeon).", "Together these used 13 vCPU-minutes."]}}